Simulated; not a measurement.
{"material": "P6₃mc AlN(10-10) on P6₃/mmc LiO(10-10)", "family": "junctions of semiconductors and insulators", "design": {"substrate": "LiO", "film": "AlN", "fit": 1}, "method": "One abrupt interface between two stoichiometric slabs in vacuum, at 0 K, with the film strained to the substrate. Indices are on the axes of each space group's standard setting. Each crystal was relaxed beforehand in r²SCAN+rVV10 in VASP. The learned potential PET-MAD ranked its faces and endings, and with D3 chose the arrangement, and but for magnetic metals and some other magnets set the film's thinning and inner displacements and each slab's far face, which DFT holds as they are. r²SCAN+rVV10 in our DFT code (PAW, 480 eV, dipole correction) relaxed up to 6 Å on each side of the interface, and the same atoms of each slab alone, for up to three pairs of endings. The values are those of the pair with the highest work of separation less the cost of its two cuts, which is the potential's less what the bare slabs gain in DFT. Band edges are those of the unstrained bulk crystals in HSE06, plus any spin–orbit shift from r²SCAN in VASP, lined up by the atoms' potentials in each slab's middle, and followed to the interface along any field there.", "check_against_measurements": {"summary": "The valence offsets were compared with published measurements on 103 pairs, whatever face was measured, and the conduction offsets on 40, many of them derived from measured gaps. They were 0.91 and 0.93 eV off (root mean square). Half of the valence offsets were within 0.38 eV, but 19 missed by over 1 eV, and the worst by 3.9 eV. Sorted afterwards, those with a face that is said to be made neutral by a partly filled plane, or with a warning of a field, did no better than predicting no change, and those with a gap of over 6 eV were about 1.2 eV off. The work and the dipole are unchecked. About a fifth of the library was added after this comparison: most of its magnets, ordered alloys and semimetals, every crystal of over 24 atoms, and those with Pr, Nd or a noble gas.", "properties": {"valence offset": {"bar": "missed, with a mean error in a change of 0.92 eV, against a bar of 0.35 and 1.76 for predicting no change", "least_change_taken_as_resolved": "0.95 eV"}, "conduction offset": {"bar": "missed, with a mean error in a change of 0.70 eV, against a bar of 0.35 and 1.42 for predicting no change", "least_change_taken_as_resolved": "0.95 eV"}}}, "warnings": ["Nothing tests how far the two crystals would react in time, or whether this interface could be grown. Other faces, endings or oxygen contents can give very different values."], "caution": "Some of these results are doubtful; see the notes after them.", "substrate": {"formula": "LiO", "space_group": "P6_3/mmc", "lattice_lengths_A": [3.1, 3.1, 7.562], "face": "(10-10)", "cells_in_the_ending": 1, "outer_planes_before_relaxing": "Li, O₂ at 0.9 Å, Li₂ at 1.8 Å, LiO₂ at 2.7 Å", "on_the_relaxed_bare_face": "each element's outermost atom lies at a depth of 0.0 Å for Li and 0.7 Å for O", "hse06_gap_eV": 4.36, "r2scan_rvv10_gap_without_spin_orbit_coupling_eV": 2.72, "spin_orbit_coupling_included": false, "bare_ionisation_energy_eV": 4.74, "bare_electron_affinity_eV": 0.38}, "film": {"formula": "AlN", "space_group": "P6_3mc", "lattice_lengths_A": [3.102, 3.102, 4.972], "face": "(10-10)", "cells_in_the_ending": 1, "outer_planes_before_relaxing": "AlN, AlN at 0.9 Å, AlN at 2.7 Å", "on_the_relaxed_bare_face": "each element's outermost atom lies at a depth of 0.0 Å for N and 0.2 Å for Al", "note": "The lattice lengths are the unstrained crystal's, and the bare levels the strained film's.", "hse06_gap_eV": 5.64, "r2scan_rvv10_gap_without_spin_orbit_coupling_eV": 4.88, "spin_orbit_coupling_included": false, "bare_ionisation_energy_eV": 6.88, "bare_electron_affinity_eV": 1.23}, "fit": "3 cells of AlN(10-10) on 2 of LiO(10-10), with [1-210] along [1-210], in 46.9 Å² and 180 atoms; the film is strained by +1.4% and +0.0% in the plane and −0.3% along its normal", "values": {"valence_offset_eV": 0.12, "conduction_offset_eV": 1.41, "work_of_separation_J_per_m2": 1.12, "shortest_distance_across_A": 1.84, "interface_dipole_eV": 2.26, "alignment": "between types I and II, as the two valence edges are nearly level"}, "standard_errors": {}, "definitions": {"valence_offset_eV": "The film's valence edge less the substrate's.", "conduction_offset_eV": "The film's conduction edge less the substrate's.", "work_of_separation_J_per_m2": "The energy to part the interface into two relaxed slabs, with the film still strained.", "shortest_distance_across_A": "The shortest distance between an atom of the substrate and one of the film.", "interface_dipole_eV": "How far joining raises the film's levels against the substrate's, from where a common vacuum level puts them."}, "search": ["the learned potential PET-MAD, with D3's dispersion, relaxed 32 placings, and has a work of separation of 1.22 J/m² for this one", "LiO ends, before relaxing and in one cell of its face, in Li, O₂ at 0.9 Å, Li₂ at 1.8 Å, LiO₂ at 2.7 Å", "AlN ends, before relaxing and in one cell of its face, in AlN, AlN at 0.9 Å, AlN at 2.7 Å"], "other_endings": [], "bonding": "shortest distance across 1.84 Å (Al–O, the film's atom first); contacts within 1.17 times their covalent radii and 0.7 Å of both atoms' shortest: Al–O 4.3 per nm² at 1.84–1.85 Å, N–Li 6.4 per nm² at 1.99–2.15 Å, Al–Li 6.4 per nm² at 2.53–2.70 Å", "structure": {"cell_A": [[3.1, 0.0, 0.0], [0.0, 15.125, 0.0], [0.0, 0.0, 50.4]], "symbols": "Li O O Li Li Li O O Li O O Li Li Li O O Li O O Li Li Li O O Li O O Li Li Li O O Li O O Li Li Li O O Li O O Li Li O O Li Li O O Li Li Li O O Li O O Li Li Li O O Li O O Li Li Li O O Li O O Li Li Li O O Li O O Li Li Li O O Li O O Li Li O O Li Al N Al N Al N Al N Al N Al N Al N Al N Al N Al N Al N Al N Al N Al N Al N Al N Al N Al N Al N Al N Al N Al N Al N Al N Al N Al N Al N Al N Al N Al N Al N Al N Al N Al N Al N Al N Al N Al N Al N Al N Al N Al N", "substrate_atoms": 96, "positions_from_the_learned_potential_A": [[1.56, 5.67, 7.62], [0.01, 4.9, 8.34], [0.01, 6.44, 8.34], [1.55, 0.04, 9.31], [1.54, 3.74, 9.31], [0.0, 5.67, 10.13], [3.1, 2.65, 10.06], [0.0, 1.13, 10.06], [1.55, 1.89, 10.96], [1.55, 4.91, 11.0], [1.55, 6.43, 11.0], [0.0, 0.03, 11.88], [3.1, 3.76, 11.89], [1.55, 5.67, 12.77], [1.55, 2.66, 12.77], [1.55, 1.12, 12.77], [0.0, 1.89, 13.66], [0.0, 4.9, 13.66], [0.0, 6.44, 13.66], [1.55, 0.0, 14.56], [1.55, 3.78, 14.56], [3.1, 5.67, 15.45], [3.1, 2.66, 15.45], [3.1, 1.12, 15.45], [1.55, 1.89, 16.35], [1.55, 4.9, 16.35], [1.55, 6.44, 16.35], [3.1, 0.0, 17.24], [3.1, 3.78, 17.24], [1.55, 5.67, 18.14], [1.55, 2.66, 18.14], [1.55, 1.12, 18.14], [0.01, 1.93, 19.04], [3.1, 4.92, 19.05], [0.0, 6.45, 19.13], [1.52, 15.1, 19.87], [1.54, 3.94, 19.96], [0.06, 5.9, 21.02], [0.1, 2.66, 20.82], [0.1, 1.13, 20.93], [1.67, 2.1, 21.68], [1.63, 5.18, 21.74], [1.17, 6.39, 22.53], [3.06, 14.82, 22.26], [0.66, 4.15, 22.96], [2.25, 3.64, 24.12], [1.62, 2.42, 23.52], [0.02, 1.84, 24.36], [1.56, 13.23, 7.62], [0.01, 12.46, 8.34], [0.01, 14.0, 8.34], [1.55, 7.6, 9.31], [1.54, 11.3, 9.31], [0.0, 13.23, 10.13], [3.1, 10.21, 10.06], [0.0, 8.69, 10.06], [1.55, 9.45, 10.96], [1.55, 12.47, 11.0], [1.55, 14.0, 11.0], [0.0, 7.59, 11.88], [3.1, 11.32, 11.89], [1.55, 13.23, 12.77], [1.55, 10.22, 12.77], [1.55, 8.68, 12.77], [0.0, 9.45, 13.66], [0.0, 12.46, 13.66], [0.0, 14.0, 13.66], [1.55, 7.56, 14.56], [1.55, 11.34, 14.56], [3.1, 13.23, 15.45], [3.1, 10.22, 15.45], [3.1, 8.68, 15.45], [1.55, 9.45, 16.35], [1.55, 12.46, 16.35], [1.55, 14.0, 16.35], [3.1, 7.56, 17.24], [3.1, 11.34, 17.24], [1.55, 13.23, 18.14], [1.55, 10.22, 18.14], [1.55, 8.68, 18.14], [3.1, 9.44, 18.98], [3.09, 12.47, 19.0], [3.09, 14.0, 19.04], [1.54, 7.72, 19.82], [1.53, 11.12, 19.94], [3.02, 13.07, 20.77], [0.01, 10.14, 20.66], [3.08, 8.63, 20.8], [1.47, 8.52, 22.13], [1.43, 12.36, 21.73], [1.51, 13.88, 21.75], [2.62, 6.58, 23.84], [2.88, 11.14, 22.18], [2.22, 9.79, 23.36], [2.76, 8.66, 24.17], [0.71, 10.44, 24.32], [1.02, 1.53, 42.59], [1.02, 3.28, 42.78], [2.57, 3.89, 42.03], [2.57, 5.8, 41.97], [2.57, 1.41, 40.12], [2.57, 3.31, 40.16], [1.02, 3.91, 39.28], [1.02, 5.82, 39.28], [1.02, 1.4, 37.49], [1.02, 3.31, 37.49], [2.57, 3.92, 36.6], [2.57, 5.83, 36.6], [2.57, 1.4, 34.81], [2.57, 3.31, 34.81], [1.02, 3.92, 33.92], [1.02, 5.83, 33.92], [1.02, 1.4, 32.13], [1.02, 3.31, 32.13], [2.57, 3.92, 31.24], [2.57, 5.83, 31.24], [2.58, 1.42, 29.46], [2.55, 3.32, 29.44], [0.99, 3.94, 28.54], [1.01, 5.83, 28.54], [1.05, 1.41, 26.77], [0.94, 3.31, 26.73], [2.47, 4.04, 25.91], [2.56, 5.86, 25.86], [1.02, 11.61, 42.59], [1.02, 13.36, 42.78], [2.57, 13.97, 42.03], [2.57, 0.76, 41.97], [2.57, 11.5, 40.12], [2.57, 13.39, 40.16], [1.02, 13.99, 39.28], [1.02, 0.78, 39.28], [1.02, 11.48, 37.49], [1.02, 13.4, 37.49], [2.57, 14.01, 36.6], [2.57, 0.79, 36.6], [2.57, 11.48, 34.81], [2.57, 13.4, 34.81], [1.02, 14.01, 33.92], [1.02, 0.79, 33.92], [1.02, 11.48, 32.13], [1.02, 13.4, 32.13], [2.57, 14.01, 31.24], [2.57, 0.79, 31.24], [2.58, 11.45, 29.46], [2.58, 13.38, 29.46], [1.03, 14.02, 28.65], [1.03, 0.79, 28.58], [1.04, 11.43, 26.79], [1.04, 13.37, 26.81], [2.59, 14.12, 26.22], [2.61, 0.75, 25.93], [1.02, 6.57, 42.59], [1.02, 8.32, 42.78], [2.57, 8.93, 42.03], [2.57, 10.84, 41.97], [2.57, 6.46, 40.12], [2.57, 8.35, 40.16], [1.02, 8.95, 39.28], [1.02, 10.87, 39.28], [1.02, 6.44, 37.49], [1.02, 8.35, 37.49], [2.57, 8.96, 36.6], [2.57, 10.87, 36.6], [2.57, 6.44, 34.81], [2.57, 8.35, 34.81], [1.02, 8.96, 33.92], [1.02, 10.87, 33.92], [1.02, 6.44, 32.13], [1.02, 8.35, 32.13], [2.57, 8.96, 31.24], [2.57, 10.87, 31.24], [2.56, 6.44, 29.43], [2.57, 8.35, 29.46], [1.02, 8.95, 28.57], [1.03, 10.87, 28.6], [1.01, 6.44, 26.69], [1.01, 8.35, 26.78], [2.56, 9.01, 25.97], [2.59, 10.87, 25.96]], "relaxed_positions_A": [[1.56, 5.67, 7.62], [0.01, 4.9, 8.34], [0.01, 6.44, 8.34], [1.55, 0.04, 9.31], [1.54, 3.74, 9.31], [0.0, 5.67, 10.13], [3.1, 2.65, 10.06], [0.0, 1.13, 10.06], [1.55, 1.89, 10.96], [1.55, 4.91, 11.0], [1.55, 6.43, 11.0], [0.0, 0.03, 11.88], [3.1, 3.76, 11.89], [1.55, 5.67, 12.77], [1.55, 2.66, 12.77], [1.55, 1.12, 12.77], [0.0, 1.89, 13.66], [0.0, 4.9, 13.66], [0.0, 6.44, 13.66], [1.55, 0.0, 14.56], [1.55, 3.78, 14.56], [3.1, 5.67, 15.45], [3.1, 2.66, 15.45], [3.1, 1.12, 15.45], [1.55, 1.89, 16.35], [1.55, 4.9, 16.35], [1.55, 6.44, 16.35], [3.1, 0.0, 17.24], [3.1, 3.78, 17.24], [1.55, 5.67, 18.14], [1.55, 2.66, 18.14], [1.55, 1.12, 18.14], [0.01, 1.94, 19.05], [3.1, 4.93, 19.06], [0.0, 6.45, 19.13], [1.53, 15.12, 19.89], [1.54, 3.96, 19.99], [0.06, 5.94, 21.05], [0.09, 2.65, 20.81], [0.09, 1.13, 20.93], [1.66, 2.13, 21.7], [1.62, 5.19, 21.73], [1.16, 6.37, 22.57], [3.06, 14.85, 22.27], [0.69, 4.22, 23.03], [2.25, 3.65, 24.15], [1.63, 2.42, 23.55], [0.03, 1.86, 24.39], [1.56, 13.23, 7.62], [0.01, 12.46, 8.34], [0.01, 14.0, 8.34], [1.55, 7.6, 9.31], [1.54, 11.3, 9.31], [0.0, 13.23, 10.13], [3.1, 10.21, 10.06], [0.0, 8.69, 10.06], [1.55, 9.45, 10.96], [1.55, 12.47, 11.0], [1.55, 14.0, 11.0], [0.0, 7.59, 11.88], [3.1, 11.32, 11.89], [1.55, 13.23, 12.77], [1.55, 10.22, 12.77], [1.55, 8.68, 12.77], [0.0, 9.45, 13.66], [0.0, 12.46, 13.66], [0.0, 14.0, 13.66], [1.55, 7.56, 14.56], [1.55, 11.34, 14.56], [3.1, 13.23, 15.45], [3.1, 10.22, 15.45], [3.1, 8.68, 15.45], [1.55, 9.45, 16.35], [1.55, 12.46, 16.35], [1.55, 14.0, 16.35], [3.1, 7.56, 17.24], [3.1, 11.34, 17.24], [1.55, 13.23, 18.14], [1.55, 10.22, 18.14], [1.55, 8.68, 18.14], [3.1, 9.44, 18.99], [3.09, 12.46, 19.01], [3.09, 13.99, 19.06], [1.54, 7.7, 19.81], [1.54, 11.12, 19.94], [3.04, 13.07, 20.78], [0.02, 10.12, 20.69], [3.07, 8.62, 20.79], [1.43, 8.53, 22.14], [1.44, 12.36, 21.76], [1.51, 13.88, 21.79], [2.62, 6.6, 23.87], [2.91, 11.14, 22.21], [2.27, 9.75, 23.37], [2.81, 8.65, 24.22], [0.75, 10.39, 24.34], [1.01, 1.53, 42.64], [1.01, 3.28, 42.83], [2.56, 3.89, 42.08], [2.56, 5.8, 42.02], [2.56, 1.41, 40.17], [2.56, 3.31, 40.21], [1.01, 3.91, 39.33], [1.01, 5.82, 39.33], [1.01, 1.4, 37.54], [1.02, 3.31, 37.54], [2.57, 3.92, 36.65], [2.57, 5.83, 36.65], [2.56, 1.4, 34.86], [2.57, 3.31, 34.86], [1.02, 3.92, 33.97], [1.01, 5.83, 33.97], [1.01, 1.4, 32.18], [1.02, 3.31, 32.18], [2.57, 3.92, 31.29], [2.57, 5.83, 31.29], [2.57, 1.42, 29.5], [2.54, 3.31, 29.49], [0.99, 3.94, 28.58], [1.01, 5.84, 28.59], [1.05, 1.41, 26.8], [0.93, 3.3, 26.77], [2.46, 4.04, 25.95], [2.56, 5.86, 25.9], [1.01, 11.61, 42.64], [1.01, 13.36, 42.83], [2.56, 13.97, 42.08], [2.56, 0.76, 42.02], [2.56, 11.5, 40.17], [2.56, 13.39, 40.21], [1.01, 13.99, 39.33], [1.01, 0.78, 39.33], [1.01, 11.48, 37.54], [1.02, 13.39, 37.54], [2.57, 14.0, 36.65], [2.57, 0.79, 36.65], [2.56, 11.48, 34.86], [2.57, 13.39, 34.86], [1.02, 14.0, 33.97], [1.01, 0.79, 33.97], [1.01, 11.48, 32.18], [1.02, 13.39, 32.18], [2.57, 14.0, 31.29], [2.57, 0.79, 31.29], [2.57, 11.45, 29.5], [2.58, 13.38, 29.51], [1.03, 14.01, 28.68], [1.03, 0.78, 28.62], [1.03, 11.43, 26.82], [1.04, 13.37, 26.85], [2.59, 14.12, 26.24], [2.6, 0.75, 25.96], [1.01, 6.57, 42.64], [1.01, 8.32, 42.83], [2.56, 8.93, 42.08], [2.56, 10.84, 42.02], [2.56, 6.46, 40.17], [2.56, 8.35, 40.21], [1.01, 8.95, 39.33], [1.01, 10.87, 39.33], [1.01, 6.44, 37.54], [1.02, 8.35, 37.54], [2.57, 8.96, 36.65], [2.57, 10.87, 36.65], [2.56, 6.44, 34.86], [2.57, 8.35, 34.86], [1.02, 8.96, 33.97], [1.01, 10.87, 33.97], [1.01, 6.44, 32.18], [1.02, 8.35, 32.18], [2.57, 8.96, 31.29], [2.57, 10.87, 31.29], [2.56, 6.43, 29.48], [2.57, 8.35, 29.51], [1.02, 8.95, 28.62], [1.02, 10.87, 28.64], [1.01, 6.44, 26.73], [1.01, 8.35, 26.82], [2.56, 9.0, 26.01], [2.58, 10.87, 25.99]], "largest_force_eV_per_A": 0.042}, "notes_on_the_results": {"warnings": ["The joined cell has rearranged, moving an atom of Li in LiO by 1.7 Å, and another search could end elsewhere."]}, "run_times": ["structure search with the learned potential PET-MAD and D3 (180 atoms): 384 s on 16 vCPUs (AMD EPYC).", "r²SCAN+rVV10 potentials and edges of a bulk crystal in our DFT code, 2 runs (4 to 8 atoms): 4 s each on 16 vCPUs (AMD EPYC).", "HSE06 band edges of a bulk crystal in our DFT code, 2 runs (4 to 8 atoms): 3 to 8 s each on 16 vCPUs (AMD EPYC, Intel Xeon).", "r²SCAN+rVV10 relaxation of a slab in our DFT code, 3 runs (84 to 180 atoms): 35 to 208 s each on 16 vCPUs (AMD EPYC).", "r²SCAN+rVV10 single point of a slab in our DFT code, 3 runs (84 to 180 atoms): 15 to 97 s each on 16 vCPUs (AMD EPYC)."]}